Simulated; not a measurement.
{"formula": "Rb3Rh2Br9", "space_group": "P6_3/mmc", "property": "effective masses", "method": {"name": "r²SCAN+rVV10 without spin–orbit coupling or phonons, as the bare bands' conductivity masses, averaged over each edge's carriers at 300 K", "program": "The DFT code and BoltzTraP2 26.3.1"}, "notes": ["A carrier's mass is the harmonic mean over directions.", "The distance to the next band is the least at one k-point, among the states within 0.1 eV of the edge.", "The remaining notes are on the crystal's structure and ground state.", "In our tests on compounds of Rh, Ir, Pd, Pt or Au with oxygen or a halogen, the gap in r²SCAN+rVV10 was typically 30 to 50% narrower than HSE06's, which may itself be too wide."], "caution": "Some of these results are doubtful; see the notes after them.", "structure": {"cell": {"a": 7.25, "c": 18.469}, "sites": [["Rb", "2b", 0, 0, 0.25], ["Rb", "4f", "1/3", "2/3", 0.0687], ["Rh", "4f", "1/3", "2/3", 0.6637], ["Br", "6h", 0.5087, 0.0174, 0.25], ["Br", "12k", 0.172, 0.344, 0.589]], "relaxed_in": "r²SCAN+rVV10", "starting_structure": "a guess, made by putting other elements into another crystal's structure, and relaxing or resizing it with learned potentials"}, "values": {"electron_mass_mₑ": 1.3, "electron_masses_by_direction_mₑ": {"in the ab plane": 1.4, "along c": 1.1}, "electron_density_of_states_mass_mₑ": 2.6, "effective_density_of_conduction_states_at_300_K_per_cm3": 1.1e+20, "conduction_bottom_at": "M", "distance_to_the_next_conduction_band_eV": 0.0, "hole_mass_mₑ": 6.6, "hole_masses_by_direction_mₑ": {"in the ab plane": 6.8, "along c": 6.0}, "hole_density_of_states_mass_mₑ": 9.9, "effective_density_of_valence_states_at_300_K_per_cm3": 7.9e+20, "valence_top_at": "M", "distance_to_the_next_valence_band_eV": 0.0}, "ground_state": {"method": "r²SCAN+rVV10", "program": "dft", "energy_above_hull_meV_per_atom": 0, "magnetic_order": "none"}, "notes_on_the_results": {"notes": ["The gap of these bands, 1.39 eV, is well under HSE06's with spin–orbit coupling, 2.42, but HSE06 can overstate the gaps of such compounds, so either may be the nearer."], "on_the_method": {"known_error": "We have no test on bands as narrow as its holes', whose masses depend strongly on the functional, and whose real carriers often hop as small polarons."}}, "run_times": {"this_property": ["r²SCAN+rVV10 single point with band energies, 6 runs (28 atoms, 32 k-points): from 9 s (bands at 14 k-points) to 1.9 min (bands at 320 k-points) on 16 vCPUs, summing to 5.8 min.", "BoltzTraP2, band interpolation and Boltzmann transport (28 atoms, 16 bands, 231 irreducible k-points): 18 s on 4 vCPUs (AMD EPYC).", "Together these used 93 vCPU-minutes."]}}